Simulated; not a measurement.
{"title": "Electromigration barriers: the Ni antisite with a vacancy in NiSi", "crystal": {"formula": "NiSi", "structure": "MnP type", "space group": "Pnma (62)", "r²SCAN conventional cell's edges in Å, and its angles": [5.111, 3.344, 5.57, 90.0, 90.0, 90.0]}, "method": "Plane-wave PAW DFT in our DFT code, in a periodic cell of 96 sites, at the perfect crystal's lattice at 0 K, with no spin–orbit coupling or zero-point energy. The learned potential PET-MAD proposed the starting structures, and gives none of the values. Structures and vibrations are r²SCAN's, without spin, with 0.25 eV of Gaussian smearing and k-points about 0.22 Å⁻¹ apart. Energies are single points on an interpolated mesh that is three times as fine, extrapolated from 0.15 eV of smearing to none, each with a search for lower electronic and magnetic states at 0.32 Å⁻¹. PBEsol and RPBE take those structures, scaled to their own volumes of the crystal. The smooth cutoff's middle is 480 eV in r²SCAN and 360 eV in the others. Each energy is corrected to zero pressure, by r²SCAN's stress and bulk modulus. The vibrations of form 2, form 3, form 5, form 4, form 8, form 7, form 6, the saddle of hop 2, the saddle of hop 18 and the saddle of hop 19 were run separately, in 137 minutes on an H100, and aren't among its listed runs.", "lab_check": "This method missed its lab check. The main method differed from the measured values of 12 energies of vacancies' formation and migration by 12% on average; 5 elements' activation energies of self-diffusion by 3% on average; 5 elements' diffusion coefficients at high temperatures by a factor of 6.9 on average (all too low); 7 tracers' activation energies in compounds by 27% on average (5 too high); and 4 tracers' diffusion coefficients in compounds by a factor of 110 on average (all too low). Those are in Al, Co, Cu, Mo, MoSi2, Ni2Si, Ni3Al, NiAl, TiAl and W, and we found no firm value for Ru, Rh or Ir. Only the compounds' tracers were outside our limits. Compounds were taken as exactly stoichiometric, though a slight excess of one element can move their energies by more than these misses.", "our_tests": "In r²SCAN, in five or six crystals of high symmetry, cells of over twice the size moved 24 single defects' formation energies by 2% on average (0.13 eV at most), and 10 vacancies' barriers by 2% (0.08 eV). One of those cells' 9 searches for an interstitial missed its lowest form, by 0.2 eV. Denser k-points moved such energies by under 1% on average, and prefactors by up to threefold. A second search, on another potential, repeated 20 of 20 defects' barriers, and VASP's single points differed on 13 by under 1% on average (0.04 eV at most). A search can still miss a lower form or route. ", "about": "As this defect travels it carries 1 Ni atom with it and 2 Si atoms the other way. A migration barrier is the highest saddle of the lowest route found on which the defect advances without end, over the lowest form that has the same atoms, which needn't lie on that route. How much it carries depends on its number too, so the activation energy adds its formation energy, with atoms taken from or given to the bulk. That is an effective energy at 300 °C, with the chemical potentials that the bulk's single defects set at the exact composition. Rates are from classical harmonic transition-state theory, with the forms in equilibrium with each other, and are poor for barriers under about 0.15 eV. All methods use r²SCAN's vibrations of all the free atoms, in which any mode under 1.0 THz counts as that, but for a saddle's unstable one. Diffusion is that of a walk on the listed hops. A hop with no prefactor of its own takes that of r²SCAN's limiting one, and a form with no vibrations of its own takes the entropy of r²SCAN's lowest. The walk's count of parallel paths can be threefold off. The temperatures stand for a working chip, an accelerated test and the hottest step in making its wiring, at zero pressure. The current's force isn't calculated here. Lengths are in Å, volumes in Å³, charges in e and moments in μB. Bader charges are rough, and are left out where the program found their basins unstable. In r²SCAN the Ni antisite with a vacancy rests at 0 K as Ni vacancy and 2 × Ni on Si's site, which is 0.06 eV lower, and its barrier counts from there.", "search": {"about": "The potential tried hops of near atoms of either element into an empty site, and of two in a chain where one alone fell back. The defect had to stay within about 5 Å across, with at most three further misplaced atoms or empty sites. It sought no saddle over 7 eV. r²SCAN screened the likely hops by single points, and refined the lowest routes by climbing-image elastic bands.", "on the potential": {"forms": 210, "elastic bands": 917}, "in r²SCAN": {"single points": 45, "relaxations": 18, "elastic bands": 22}}, "effective formation energy of its lowest form, eV": {"r²SCAN": 3.3, "PBEsol": 3.3, "RPBE": 2.91, "spread": "0.39 eV, or 12% of their mean size"}, "binding energy of form 1 against its parts far apart (Ni vacancy and 2 × Ni on Si's site), in eV, positive if bound": {"r²SCAN": 1.56, "PBEsol": 1.46, "RPBE": 1.44}, "supercell": [[0.0, 0.0, -11.1402], [0.0, 10.0322, -5.5701], [10.2218, 0.0, 5.5701]], "perfect crystal, in r²SCAN": {"Si": {"mean Bader charge": 0.53, "mean Bader volume": 11.7}, "Ni": {"mean Bader charge": -0.53, "mean Bader volume": 12.1}}, "forms, with energies over each method's lowest": [{"form": 1, "energy, eV": {"r²SCAN": 0.0, "PBEsol": 0.0, "RPBE": 0.0}, "in r²SCAN": {"parts": [{"part": "Ni vacancy", "neighbours": {"Ni": "2 at 1.58, 2 at 2.71, 1 at 2.72, 1 at 2.79", "Si": "1 at 1.88, 1 at 2.07, 2 at 2.29"}, "neighbours in the perfect cell": {"Si": "1 at 2.26, 2 at 2.31, 1 at 2.36, 2 at 2.39", "Ni": "2 at 2.64, 2 at 2.69"}, "neighbours' mean Bader charges": {"Ni": -0.48, "Si": 0.53}}, {"part": "Ni on Si's site", "neighbours": {"Si": "1 at 2.28, 1 at 2.41, 1 at 2.43, 1 at 2.78", "Ni": "1 at 2.41, 1 at 2.44, 1 at 2.60, 3 at 2.81, 1 at 2.92"}, "Bader charge": -0.13, "Bader volume": 12.3}, {"part": "Ni on Si's site", "neighbours": {"Si": "1 at 2.28, 1 at 2.41, 1 at 2.43, 1 at 2.78", "Ni": "1 at 2.41, 1 at 2.44, 1 at 2.60, 2 at 2.81, 1 at 2.82, 1 at 2.92"}, "Bader charge": -0.13, "Bader volume": 12.3}], "the parts' distances from each other, from an antisite's lattice site": [2.31, 2.31, 3.34], "other atoms far off any site, with that distance": [["Ni", 0.79], ["Ni", 0.79]], "structure": {"elements, in order": "Si46Ni49", "positions": [[1.3934, 2.5081, -2.6238], [4.1731, 2.5081, -0.4661], [3.4285, 0.8605, -3.3208], [0.9155, 0.8273, -10.7005], [1.6236, 2.5082, -7.8549], [4.2499, 2.5079, -6.0757], [3.4519, 0.8332, -8.7721], [0.9154, 4.1887, -10.7007], [1.611, 5.7888, -7.8281], [4.1776, 5.8228, -6.0275], [3.452, 4.1827, -8.7722], [1.6466, 5.8604, -13.4782], [4.1505, 5.8278, -11.6156], [3.4282, 4.1557, -3.321], [0.9213, 7.5361, -10.6638], [1.6474, 9.1879, -7.908], [4.1505, 9.2204, -6.0454], [3.4552, 7.5361, -8.8146], [0.9209, 7.5121, -5.094], [1.6107, 9.2595, -13.3982], [4.1777, 9.2254, -11.5976], [3.4549, 7.5119, -3.2445], [6.0681, 0.8404, -5.1377], [6.7664, 2.508, -2.3151], [9.4372, 2.508, -0.1982], [8.6104, 0.8499, -3.2144], [5.9971, 0.8186, 0.4495], [6.8013, 2.508, -7.9529], [9.3535, 2.508, -6.1108], [8.6688, 0.8521, 2.1855], [6.0681, 4.1755, -5.1377], [6.7383, 5.8193, -2.3048], [9.4148, 5.7429, -0.3482], [8.6102, 4.1662, -3.2144], [5.997, 4.1975, 0.4493], [6.7778, 5.8661, -7.9028], [9.3041, 5.8867, -6.0392], [8.6688, 4.1636, 2.1854], [6.0075, 7.5424, -10.6788], [6.7386, 9.229, -7.8749], [9.4157, 9.3063, -5.9174], [8.5592, 7.5714, -8.7803], [6.0075, 7.5058, -5.1087], [6.7777, 9.1824, -2.333], [9.304, 9.1618, -0.4692], [8.5592, 7.4769, -3.2104], [0.0515, 0.7618, -1.7672], [2.6483, 2.508, -4.5743], [5.1302, 2.508, -3.8611], [2.5586, 0.9099, -1.1115], [0.0152, 0.9137, -7.2332], [2.5058, 2.5081, -10.0703], [5.0404, 2.508, -9.4123], [2.5724, 0.8685, -6.5961], [0.0152, 4.1025, -7.2327], [2.5059, 5.8459, -10.0638], [5.0561, 5.865, -9.4064], [2.5726, 4.1474, -6.596], [0.0514, 4.2541, -12.9073], [2.4994, 5.8655, -4.5051], [5.0775, 5.8268, -3.8408], [2.5586, 4.1062, -1.1116], [0.0352, 7.4629, -7.2576], [2.4997, 9.1825, -10.075], [5.0775, 9.2215, -9.4108], [2.5917, 7.5066, -6.6191], [0.0351, 7.5855, -12.8276], [2.5059, 9.2022, -4.4937], [5.056, 9.1832, -3.8363], [2.5917, 7.5416, -12.1892], [5.1122, 0.8479, -1.756], [7.6705, 2.5079, -4.5344], [10.1938, 2.5082, -3.8702], [7.717, 0.8464, -1.0286], [5.1974, 0.8231, -7.326], [7.552, 2.508, 1.0238], [10.8101, 3.8059, 1.0836], [7.7502, 0.8443, -6.6732], [5.112, 4.1682, -1.7562], [7.6392, 5.8353, -4.5125], [10.191, 5.8491, -3.8332], [7.7168, 4.1698, -1.0289], [5.1975, 4.1928, -7.326], [7.6052, 5.8873, -10.0866], [10.1221, 5.9982, 1.8164], [7.7502, 4.1719, -6.6733], [5.1389, 7.5288, -7.2968], [7.6392, 9.2131, -10.0825], [10.191, 9.199, -9.4035], [7.7061, 7.5661, -6.6081], [5.1388, 7.5196, -1.7267], [7.6054, 9.1609, -4.5168], [10.1224, 9.0498, -3.7531], [7.7058, 7.4824, -1.0382], [0.5885, 1.2091, -4.4865]]}}}, {"form": 2, "energy, eV": {"r²SCAN": 0.06, "PBEsol": 0.14, "RPBE": 0.08}, "in r²SCAN": {"parts": ["Si vacancy", "Ni on Si's site"], "the parts' distances from each other, from an antisite's lattice site": [4.6], "its vibrations' entropy over form 1's, with thermal expansion, in k": -0.3, "its share of these defects at 300 °C": 0.24}}, {"form": 3, "energy, eV": {"r²SCAN": 0.11, "PBEsol": 0.25, "RPBE": 0.14}, "in r²SCAN": {"parts": ["Si vacancy", "Ni on Si's site"], "the parts' distances from each other, from an antisite's lattice site": [5.11], "its vibrations' entropy over form 1's, with thermal expansion, in k": -1.6, "its share of these defects at 300 °C": 0.01}}, {"form": 4, "energy, eV": {"r²SCAN": 0.11, "PBEsol": 0.24, "RPBE": 0.14}, "in r²SCAN": {"parts": ["Si vacancy", "Ni on Si's site"], "the parts' distances from each other, from an antisite's lattice site": [4.6], "its vibrations' entropy over form 1's, with thermal expansion, in k": -1.6, "its share of these defects at 300 °C": 0.03}}, {"form": 5, "energy, eV": {"r²SCAN": 0.13, "PBEsol": 0.25, "RPBE": 0.15}, "in r²SCAN": {"parts": ["Si vacancy", "Ni on Si's site"], "the parts' distances from each other, from an antisite's lattice site": [3.8], "its vibrations' entropy over form 1's, with thermal expansion, in k": -1.4, "its share of these defects at 300 °C": 0.02}}, {"form": 6, "energy, eV": {"r²SCAN": 0.13, "PBEsol": 0.26, "RPBE": 0.16}, "in r²SCAN": {"parts": ["Si vacancy", "Ni on Si's site"], "the parts' distances from each other, from an antisite's lattice site": [4.51], "its vibrations' entropy over form 1's, with thermal expansion, in k": -1.5, "its share of these defects at 300 °C": 0.01}}, {"form": 7, "energy, eV": {"r²SCAN": 0.13, "PBEsol": 0.24, "RPBE": 0.15}, "in r²SCAN": {"parts": ["Si vacancy", "Ni on Si's site"], "the parts' distances from each other, from an antisite's lattice site": [3.34], "its vibrations' entropy over form 1's, with thermal expansion, in k": -1.5, "its share of these defects at 300 °C": 0.02}}, {"form": 8, "energy, eV": {"r²SCAN": 0.14, "PBEsol": 0.27, "RPBE": 0.16}, "in r²SCAN": {"parts": ["Si vacancy", "Ni on Si's site"], "the parts' distances from each other, from an antisite's lattice site": [3.33], "its vibrations' entropy over form 1's, with thermal expansion, in k": -1.8, "its share of these defects at 300 °C": 0.01}}, {"form": 9, "energy, eV": {"r²SCAN": 0.22, "PBEsol": 0.33, "RPBE": 0.22}, "in r²SCAN": {"parts": ["Si vacancy", "Ni on Si's site"], "the parts' distances from each other, from an antisite's lattice site": [3.33]}}, {"form": 10, "energy, eV": {"r²SCAN": 0.23, "PBEsol": 0.37, "RPBE": 0.23}, "in r²SCAN": {"parts": ["Si vacancy", "Ni on Si's site"], "the parts' distances from each other, from an antisite's lattice site": [3.16]}}, {"form": 11, "energy, eV": {"r²SCAN": 0.35, "PBEsol": 0.56, "RPBE": 0.4}, "in r²SCAN": {"parts": ["Si vacancy", {"part": "Ni on Si's site", "moment": 0.76}], "the parts' distances from each other, from an antisite's lattice site": [2.65]}}, {"form": 12, "energy, eV": {"r²SCAN": 0.39, "PBEsol": 0.59, "RPBE": 0.42}, "in r²SCAN": {"parts": ["Si vacancy", "Ni on Si's site"], "the parts' distances from each other, from an antisite's lattice site": [2.65], "other atoms far off any site, with that distance": [["Si", 1.52]]}}, {"form": 13, "energy, eV": {"r²SCAN": 0.39, "PBEsol": 0.5, "RPBE": 0.39}, "in r²SCAN": {"parts": ["Si vacancy", "Ni on Si's site"], "the parts' distances from each other, from an antisite's lattice site": [3.16]}}, {"form": 14, "energy, eV": {"r²SCAN": 0.5, "PBEsol": 0.7, "RPBE": 0.54}, "in r²SCAN": {"parts": ["Si vacancy", "Ni on Si's site"], "the parts' distances from each other, from an antisite's lattice site": [3.16], "other atoms far off any site, with that distance": [["Si", 1.53]]}}, {"form": 15, "energy, eV": {"r²SCAN": 0.64, "PBEsol": 0.95, "RPBE": 0.69}, "in r²SCAN": {"parts": ["Si vacancy", "Si vacancy", {"part": "Ni interstitial", "neighbours": {"Si": "1 at 2.24, 2 at 2.28, 1 at 2.33", "Ni": "2 at 2.38, 2 at 2.40, 1 at 2.47"}}], "dumbbell": "Ni and Si share Si's site, 2.33 Å apart.", "the parts' distances from each other": [3.33, 3.56, 3.0], "other atoms far off any site, with that distance": [["Si", 1.58]]}}], "hops, with energies likewise": [{"hop": 1, "from form": 7, "to form": 1, "moves": ["Ni goes 1.58 Å along about ⟨12-1⟩, from Ni's site to Si's site"], "saddle, eV": {"r²SCAN": 0.38, "PBEsol": 0.42, "RPBE": 0.34}}, {"hop": 2, "from form": 12, "to form": 7, "moves": ["Si goes 1.33 Å, from off the sites to Si's site"], "saddle, eV": {"r²SCAN": 0.49, "PBEsol": 0.61, "RPBE": 0.48}, "r²SCAN Vineyard prefactor from form 1, THz": 0.21}, {"hop": 3, "from form": 11, "to form": 12, "moves": ["Si goes 1.35 Å, from Si's site to off the sites"], "saddle, eV": {"r²SCAN": 0.57, "PBEsol": 0.71, "RPBE": 0.55}, "r²SCAN Vineyard prefactor from form 1, THz": 0.19}, {"hop": 4, "from form": 11, "to form": 11, "moves": ["Ni goes 2.38 Å, from Si's site to Si's site"], "saddle, eV": {"r²SCAN": 0.61, "PBEsol": 0.78, "RPBE": 0.58}, "r²SCAN Vineyard prefactor from form 1, THz": 0.15}, {"hop": 5, "from form": 9, "to form": 14, "moves": ["Si goes 1.42 Å along about ⟨2-10⟩, from Si's site to off the sites"], "saddle, eV": {"r²SCAN": 0.6, "PBEsol": 0.74, "RPBE": 0.59}}, {"hop": 6, "from form": 13, "to form": 14, "moves": ["Si goes 1.42 Å, from Si's site to off the sites"], "saddle, eV": {"r²SCAN": 0.69, "PBEsol": 0.82, "RPBE": 0.67}}, {"hop": 7, "from form": 11, "to form": 15, "moves": ["Si goes 1.87 Å, from Si's site to off the sites", "Ni goes 1.37 Å along about ⟨102⟩, from Si's site to off the sites"], "saddle, eV": {"r²SCAN": 0.81, "PBEsol": 1.05, "RPBE": 0.83}}, {"hop": 8, "from form": 10, "to form": 15, "moves": ["Si goes 1.51 Å, from Si's site to off the sites", "Ni goes 1.33 Å along about ⟨102⟩, from Si's site to off the sites"], "saddle, eV": {"r²SCAN": 0.83, "PBEsol": 1.09, "RPBE": 0.84}}, {"hop": 9, "from form": 5, "to form": 5, "moves": ["Ni goes 2.46 Å, from Ni's site to Si's site", "Ni goes 2.36 Å, from Si's site to Ni's site"], "saddle, eV": {"r²SCAN": 0.81, "PBEsol": 0.8, "RPBE": 0.74}}, {"hop": 10, "from form": 10, "to form": 13, "moves": ["Ni goes 3.1 Å along about ⟨20-1⟩, from Si's site to Si's site"], "saddle, eV": {"r²SCAN": 0.88, "PBEsol": 1.08, "RPBE": 0.82}}, {"hop": 11, "from form": 8, "to form": 11, "moves": ["Si goes 3.0 Å, from Si's site to Si's site"], "saddle, eV": {"r²SCAN": 0.88, "PBEsol": 1.06, "RPBE": 0.86}}, {"hop": 12, "from form": 9, "to form": 8, "moves": ["Ni goes 3.32 Å along about ⟨122⟩, from Si's site to Si's site"], "saddle, eV": {"r²SCAN": 0.97, "PBEsol": 1.21, "RPBE": 0.97}}, {"hop": 13, "from form": 6, "to form": 8, "moves": ["Si goes 2.42 Å, from Si's site to Si's site"], "saddle, eV": {"r²SCAN": 1.1, "PBEsol": 1.19, "RPBE": 1.04}}, {"hop": 14, "from form": 4, "to form": 9, "moves": ["Si goes 2.44 Å, from Si's site to Si's site"], "saddle, eV": {"r²SCAN": 1.11, "PBEsol": 1.21, "RPBE": 1.05}}, {"hop": 15, "from form": 6, "to form": 5, "moves": ["Si goes 3.22 Å, from Si's site to Si's site"], "saddle, eV": {"r²SCAN": 1.45, "PBEsol": 1.75, "RPBE": 1.44}, "r²SCAN Vineyard prefactor from form 1, THz": 0.3}, {"hop": 16, "from form": 5, "to form": 13, "moves": ["Si goes 3.16 Å, from Si's site to Si's site"], "saddle, eV": {"r²SCAN": 1.56, "PBEsol": 1.78, "RPBE": 1.49}, "r²SCAN Vineyard prefactor from form 1, THz": 0.2}, {"hop": 17, "from form": 5, "to form": 10, "moves": ["Si goes 3.16 Å, from Si's site to Si's site", "Ni goes 3.03 Å along about ⟨201⟩, from Si's site to Si's site"], "saddle, eV": {"r²SCAN": 1.57, "PBEsol": 1.93, "RPBE": 1.49}, "r²SCAN Vineyard prefactor from form 1, THz": 0.037}, {"hop": 18, "from form": 7, "to form": 9, "moves": ["Si goes 3.21 Å, from Si's site to Si's site"], "saddle, eV": {"r²SCAN": 1.65, "PBEsol": 1.87, "RPBE": 1.57}, "r²SCAN Vineyard prefactor from form 1, THz": 0.32}, {"hop": 19, "from form": 5, "to form": 4, "moves": ["Si goes 3.26 Å, from Si's site to Si's site"], "saddle, eV": {"r²SCAN": 1.68, "PBEsol": 1.9, "RPBE": 1.6}, "r²SCAN Vineyard prefactor from form 1, THz": 0.27}], "directions": {"along a": {"the hops in one period of r²SCAN's route, each in some orientation and sense": [15, 9, 15, 13, 11, 4, 11, 13], "limiting hop": {"r²SCAN": 15, "PBEsol": 15, "RPBE": 15}, "migration barrier, eV": {"r²SCAN": 1.45, "PBEsol": 1.75, "RPBE": 1.44, "spread": "0.31 eV, or 20% of their mean size"}, "form 1 isn't on this route, whose barrier from its own lowest form is, in eV": {"r²SCAN": 1.32, "PBEsol": 1.5, "RPBE": 1.29}, "each method's limiting saddle over the plain Ni antisite with a vacancy, eV": {"r²SCAN": 1.38, "PBEsol": 1.61, "RPBE": 1.36}, "activation energy, with its formation, eV": {"r²SCAN": 4.75, "PBEsol": 5.05, "RPBE": 4.35, "spread": "0.71 eV, or 15% of their mean size"}, "r²SCAN migration volume": 9.0, "rates": {"r²SCAN unstable mode, i THz": 1.9, "r²SCAN Vineyard prefactor from form 1, in the fixed cell, THz": 0.3, "prefactor with thermal expansion, as used, THz": 14.0, "log10 of the passages over one such saddle each way, per second, over the number of defects in the lowest form": {"100 °C": {"r²SCAN": -6.4, "PBEsol": -10.5, "RPBE": -6.2, "spread": 4.3}, "300 °C": {"r²SCAN": 0.4, "PBEsol": -2.2, "RPBE": 0.5, "spread": 2.7}, "400 °C": {"r²SCAN": 2.3, "PBEsol": 0.1, "RPBE": 2.4, "spread": 2.3}}}, "log10 of the defect's own diffusion coefficient at 300 °C, in cm²/s": {"r²SCAN": -14.7, "PBEsol": -17.1, "RPBE": -14.5}, "limiting saddle, in r²SCAN": {"moving atoms": [{"element": "Si", "off the straight line": 0.69, "neighbours": {"Ni": "1 at 2.21, 2 at 2.24, 1 at 2.34, 1 at 2.65, 1 at 2.77", "Si": "1 at 2.38, 1 at 2.42"}, "Bader charge": 0.42, "Bader volume": 13.4}], "structure": {"elements, in order": "Si46Ni49", "positions": [[1.6542, 2.5189, -2.3989], [4.2079, 2.4922, -0.4983], [3.4389, 0.8681, -3.3794], [0.9977, 0.883, -10.6365], [1.3196, 2.3394, -7.0203], [3.475, 2.0445, -7.9943], [0.967, 4.1405, -10.6459], [1.6388, 5.8253, -7.9138], [4.2104, 5.8049, -6.0561], [3.483, 4.2963, -8.8746], [0.9363, 4.1656, -5.098], [1.6537, 5.8828, -13.4569], [4.1975, 5.8803, -11.6391], [3.5235, 4.1683, -3.2949], [0.9134, 7.5556, -10.6694], [1.6606, 9.1953, -7.9172], [4.1783, 9.1889, -6.0182], [3.4759, 7.5238, -8.8133], [0.9218, 7.4955, -5.1265], [1.6874, 9.2241, -13.5648], [4.2781, 9.1825, -11.5854], [3.4664, 7.5636, -3.2749], [5.966, 0.8862, -5.1403], [6.7355, 2.4869, -2.315], [9.3123, 2.3841, -0.3796], [8.5396, 0.8444, -3.3082], [5.9819, 0.7895, 0.4891], [6.772, 2.473, -7.8864], [9.3402, 2.5066, -5.9742], [8.6577, 0.8485, 2.2867], [5.9145, 4.1169, -5.1416], [6.7725, 5.8309, -2.3209], [9.3049, 5.8357, -0.4461], [8.6004, 4.1441, -3.2442], [6.0305, 4.2064, 0.4512], [6.7308, 5.8467, -7.8655], [9.3149, 5.8691, -6.0307], [8.5456, 4.2145, 2.3785], [6.0411, 7.528, -10.705], [6.7588, 9.1902, -7.9072], [9.3939, 9.2668, -5.9052], [8.5921, 7.5376, -8.8203], [6.054, 7.4971, -5.1384], [6.7629, 9.2014, -2.3402], [9.331, 9.2013, -0.4904], [8.5669, 7.485, -3.25], [0.0627, 0.8589, -1.7154], [2.5491, 2.5927, -4.5518], [5.0964, 2.4919, -3.7994], [2.6072, 0.8437, -1.0929], [-0.06, 0.637, -7.4349], [2.5988, 2.5477, -10.103], [5.1151, 2.5192, -9.4386], [2.6613, 0.5764, -6.5599], [0.0215, 4.1913, -7.2798], [2.5086, 5.895, -10.1366], [5.0894, 5.8861, -9.4353], [2.627, 4.1875, -6.685], [0.0473, 4.2055, -12.8183], [2.531, 5.8448, -4.5258], [5.085, 5.8817, -3.8439], [2.6103, 4.1945, -1.0973], [0.0413, 7.4837, -7.2914], [2.5385, 9.1366, -10.0735], [5.092, 9.1744, -9.4108], [2.6013, 7.4819, -6.6558], [0.0419, 7.5882, -12.8624], [2.4601, 9.1476, -4.5863], [5.1031, 9.0884, -3.8787], [2.5932, 7.5763, -12.2182], [5.1228, 0.7988, -1.7566], [7.5975, 2.5284, -4.5262], [10.2593, 2.4963, -3.7626], [7.6646, 0.8193, -1.0505], [5.2156, 0.806, -7.3188], [7.5918, 2.5196, 1.0711], [10.0883, 2.6573, 1.8454], [7.7242, 0.8336, -6.6161], [5.1616, 4.1999, -1.7276], [7.6205, 5.7968, -4.5225], [10.1842, 5.8374, -3.8436], [7.7217, 4.1377, -1.0476], [5.1656, 4.1421, -7.3459], [7.632, 5.8565, -10.0756], [10.1853, 5.8392, 1.7501], [7.6872, 4.1624, -6.6004], [5.1567, 7.5191, -7.3047], [7.6252, 9.1973, -10.1168], [10.1788, 9.1803, -9.4684], [7.7311, 7.5345, -6.6246], [5.172, 7.5347, -1.7558], [7.6305, 9.188, -4.5109], [10.1383, 9.1107, -3.7385], [7.7251, 7.5228, -1.0619], [0.7675, 0.9383, -5.1557]]}}}, "along b": {"the hops in one period of r²SCAN's route, each in some orientation and sense": [4, 3, 2, 1, 1, 2, 3, 4, 3, 2, 1, 1, 2, 3], "limiting hop": {"r²SCAN": 4, "PBEsol": 4, "RPBE": 4}, "migration barrier, eV": {"r²SCAN": 0.61, "PBEsol": 0.78, "RPBE": 0.58, "spread": "0.20 eV, or 30% of their mean size"}, "each method's limiting saddle over the plain Ni antisite with a vacancy, eV": {"r²SCAN": 0.55, "PBEsol": 0.64, "RPBE": 0.51}, "activation energy, with its formation, eV": {"r²SCAN": 3.91, "PBEsol": 4.08, "RPBE": 3.49, "spread": "0.59 eV, or 15% of their mean size"}, "r²SCAN migration volume": 5.8, "rates": {"r²SCAN unstable mode, i THz": 1.8, "r²SCAN Vineyard prefactor from form 1, in the fixed cell, THz": 0.15, "prefactor with thermal expansion, as used, THz": 1.8, "log10 of the passages over one such saddle each way, per second, over the number of defects in the lowest form": {"100 °C": {"r²SCAN": 4.0, "PBEsol": 1.7, "RPBE": 4.4, "spread": 2.7}, "300 °C": {"r²SCAN": 6.9, "PBEsol": 5.4, "RPBE": 7.1, "spread": 1.7}, "400 °C": {"r²SCAN": 7.7, "PBEsol": 6.4, "RPBE": 7.9, "spread": 1.5}}}, "log10 of the defect's own diffusion coefficient at 300 °C, in cm²/s": {"r²SCAN": -9.2, "PBEsol": -10.4, "RPBE": -8.9}, "limiting saddle, in r²SCAN": {"moving atoms": [{"element": "Ni", "off the straight line": 0.31, "neighbours": {"Ni": "1 at 2.29, 1 at 2.30, 2 at 2.54", "Si": "1 at 2.45, 1 at 2.54, 1 at 2.62"}, "Bader charge": 0.01, "Bader volume": 13.4}], "structure": {"elements, in order": "Si46Ni49", "positions": [[1.6508, 2.5197, -2.2866], [4.1648, 2.5059, -0.4491], [3.4195, 0.8472, -3.2836], [0.893, 0.8212, -10.6473], [1.5183, 2.4402, -7.7828], [4.1806, 2.4874, -6.0191], [3.4486, 0.839, -8.8029], [0.9009, 4.2106, -10.6563], [1.622, 5.8282, -7.8834], [4.1815, 5.8384, -6.0319], [3.4393, 4.1658, -8.8017], [0.7809, 3.9904, -5.1507], [1.6246, 5.869, -13.4581], [4.1978, 5.8527, -11.5967], [3.4741, 4.1727, -3.2278], [0.8977, 7.5924, -10.6708], [1.6326, 9.1967, -7.9051], [4.1999, 9.2087, -6.0381], [3.4666, 7.5297, -8.818], [0.9112, 7.4571, -5.1294], [1.6603, 9.1614, -13.5105], [4.1798, 9.2095, -11.6012], [3.4677, 7.4987, -3.2776], [6.0447, 0.839, -5.1139], [6.7996, 2.5009, -2.2628], [8.5362, 0.8237, -3.3023], [6.0489, 0.868, 0.4367], [6.7615, 2.5041, -7.9105], [9.3118, 2.5259, -6.0538], [8.6572, 0.8865, 2.2726], [6.019, 4.1794, -5.1056], [6.743, 5.8521, -2.3341], [9.3166, 5.7856, -0.4652], [8.584, 4.1811, -3.2249], [6.0384, 4.152, 0.4633], [6.747, 5.8797, -7.8691], [9.3052, 5.9228, -6.0223], [8.5595, 4.205, 2.3512], [6.01, 7.5183, -10.6849], [6.7392, 9.2084, -7.911], [9.4672, 9.4294, -5.966], [8.5833, 7.5101, -8.8171], [6.0383, 7.5466, -5.1073], [6.7683, 9.2057, -2.3371], [9.3064, 9.1593, -0.4902], [8.5943, 7.553, -3.2653], [0.0392, 0.8185, -1.6957], [2.5269, 2.5539, -4.4866], [5.0957, 2.499, -3.8221], [2.576, 0.825, -1.0365], [0.0699, 0.6662, -7.6084], [2.4896, 2.5048, -10.0635], [5.0464, 2.5012, -9.4012], [2.5822, 0.7984, -6.6346], [0.064, 4.1753, -7.3252], [2.5089, 5.8683, -10.0759], [5.0683, 5.8383, -9.4026], [2.575, 4.1535, -6.6141], [0.029, 4.2607, -12.8056], [2.4904, 5.7852, -4.5182], [5.0694, 5.8546, -3.8437], [2.5889, 4.2072, -1.0295], [0.0388, 7.4807, -7.3033], [2.5133, 9.1738, -10.0697], [5.0654, 9.2084, -9.4146], [2.5936, 7.5067, -6.6287], [0.0332, 7.5971, -12.8619], [2.5167, 9.1789, -4.5341], [5.0765, 9.2175, -3.8449], [2.5896, 7.5365, -12.1974], [5.1177, 0.8529, -1.7493], [7.6267, 2.5293, -4.5324], [10.175, 2.5283, -3.8637], [7.7193, 0.7753, -1.0855], [5.1551, 0.8386, -7.3053], [7.6473, 2.5242, 1.073], [10.1134, 2.6358, 1.9972], [7.716, 0.8357, -6.6346], [5.1427, 4.1705, -1.7254], [7.6247, 5.8711, -4.5172], [10.1751, 5.8967, -3.8468], [7.6889, 4.2305, -1.0716], [5.141, 4.1681, -7.3002], [7.6213, 5.8422, -10.0833], [10.1783, 5.7993, 1.7279], [7.6982, 4.2015, -6.6151], [5.1425, 7.5265, -7.2999], [7.6171, 9.1609, -10.1182], [10.1778, 9.1042, -9.4902], [7.7208, 7.5905, -6.6239], [5.1418, 7.5331, -1.7402], [7.6527, 9.2396, -4.5269], [10.1606, 9.2249, -3.8092], [7.7003, 7.5026, -1.069], [0.4312, 1.6011, -5.5534]]}}}, "along c": {"the hops in one period of r²SCAN's route, each in some orientation and sense": [16, 10, 8, 7, 11, 12, 5, 6, 16, 9], "limiting hop": {"r²SCAN": 16, "PBEsol": 16, "RPBE": 16}, "migration barrier, eV": {"r²SCAN": 1.56, "PBEsol": 1.78, "RPBE": 1.49, "spread": "0.29 eV, or 18% of their mean size"}, "form 1 isn't on this route, whose barrier from its own lowest form is, in eV": {"r²SCAN": 1.43, "PBEsol": 1.52, "RPBE": 1.34}, "each method's limiting saddle over the plain Ni antisite with a vacancy, eV": {"r²SCAN": 1.5, "PBEsol": 1.64, "RPBE": 1.41}, "activation energy, with its formation, eV": {"r²SCAN": 4.86, "PBEsol": 5.08, "RPBE": 4.39, "spread": "0.69 eV, or 14% of their mean size"}, "r²SCAN migration volume": 9.6, "rates": {"r²SCAN unstable mode, i THz": 4.6, "r²SCAN Vineyard prefactor from form 1, in the fixed cell, THz": 0.2, "prefactor with thermal expansion, as used, THz": 13.0, "log10 of the passages over one such saddle each way, per second, over the number of defects in the lowest form": {"100 °C": {"r²SCAN": -8.0, "PBEsol": -10.9, "RPBE": -7.0, "spread": 3.9}, "300 °C": {"r²SCAN": -0.6, "PBEsol": -2.5, "RPBE": 0.0, "spread": 2.5}, "400 °C": {"r²SCAN": 1.4, "PBEsol": -0.2, "RPBE": 2.0, "spread": 2.2}}}, "log10 of the defect's own diffusion coefficient at 300 °C, in cm²/s": {"r²SCAN": -15.4, "PBEsol": -17.3, "RPBE": -14.7}, "limiting saddle, in r²SCAN": {"moving atoms": [{"element": "Si", "off the straight line": 0.47, "neighbours": {"Ni": "2 at 2.16, 1 at 2.21, 1 at 2.35", "Si": "1 at 2.34, 1 at 2.54"}, "Bader charge": 0.48, "Bader volume": 13.3}], "structure": {"elements, in order": "Si46Ni49", "positions": [[1.673, 2.475, -2.3344], [4.1602, 2.4735, -0.4842], [3.9812, 1.5459, -5.3669], [0.9199, 0.84, -10.6441], [1.6471, 2.5234, -7.8466], [3.4664, 0.8367, -8.8382], [0.9128, 4.2184, -10.6675], [1.6455, 5.8707, -7.9137], [4.212, 5.8065, -6.0498], [3.4856, 4.1831, -8.7793], [0.8694, 4.2078, -5.1361], [1.6418, 5.8389, -13.4788], [4.2106, 5.8487, -11.61], [3.4817, 4.1475, -3.216], [0.9476, 7.5619, -10.6684], [1.7266, 9.271, -7.9548], [4.157, 9.2295, -6.0762], [3.4667, 7.5925, -8.8405], [0.9249, 7.4886, -5.1193], [1.6106, 9.1374, -13.4988], [4.1724, 9.1364, -11.6052], [3.4714, 7.4958, -3.2801], [6.1818, 0.8527, -4.9868], [6.7777, 2.4807, -2.2929], [9.4223, 2.4121, -0.3894], [8.5919, 0.8414, -3.2731], [6.0321, 0.836, 0.443], [6.7252, 2.4794, -7.8796], [9.338, 2.5268, -6.0454], [8.6569, 0.8505, 2.279], [5.9707, 4.1438, -5.1371], [6.7479, 5.8351, -2.2997], [9.2871, 5.8543, -0.4594], [8.5863, 4.1976, -3.2281], [6.0225, 4.1771, 0.4802], [6.7265, 5.8775, -7.8629], [9.2841, 5.8759, -6.0091], [8.5351, 4.2113, 2.3603], [6.0181, 7.5472, -10.6885], [6.73, 9.2228, -7.9012], [9.4384, 9.2886, -5.945], [8.5693, 7.5226, -8.7897], [6.0141, 7.5278, -5.1149], [6.7521, 9.228, -2.336], [9.3307, 9.1853, -0.4876], [8.5547, 7.5106, -3.2274], [0.0608, 0.8368, -1.7222], [2.3832, 2.686, -4.4765], [5.1114, 2.5602, -3.7681], [2.5546, 0.8452, -1.0008], [0.0359, 0.8195, -7.4086], [2.5102, 2.5446, -10.0732], [5.0603, 2.4999, -9.4046], [2.5155, 0.7543, -6.7358], [0.026, 4.183, -7.2982], [2.5295, 5.8678, -10.0817], [5.0688, 5.8875, -9.4281], [2.5676, 4.2574, -6.6532], [0.0315, 4.2304, -12.8357], [2.5235, 5.7942, -4.5204], [5.0794, 5.8404, -3.8379], [2.5939, 4.2027, -1.0334], [0.0495, 7.5054, -7.2843], [2.4911, 9.19, -10.124], [5.0815, 9.1984, -9.4387], [2.6002, 7.5021, -6.6327], [0.0291, 7.5213, -12.8561], [2.5108, 9.1641, -4.5257], [5.0645, 9.1963, -3.8581], [2.5929, 7.493, -12.2299], [5.1509, 0.8393, -1.7054], [7.6693, 2.5543, -4.5152], [10.2016, 2.5397, -3.844], [7.7458, 0.8161, -1.051], [5.1387, 0.8058, -7.2792], [7.6256, 2.5131, 1.0589], [10.1134, 2.6605, 1.8425], [7.7327, 0.8413, -6.623], [5.1614, 4.1554, -1.7093], [7.6038, 5.8407, -4.5057], [10.1785, 5.8943, -3.83], [7.7224, 4.1547, -1.032], [5.2054, 4.1935, -7.3288], [7.6097, 5.8668, -10.0745], [10.1591, 5.848, 1.7433], [7.6951, 4.1806, -6.6108], [5.137, 7.5414, -7.3033], [7.6561, 9.1689, -10.0969], [10.1728, 9.1571, -9.4398], [7.7159, 7.5722, -6.6093], [5.1567, 7.5296, -1.7551], [7.6303, 9.2001, -4.5169], [10.1384, 9.0918, -3.7302], [7.7, 7.533, -1.0539], [0.7389, 0.8695, -5.0681]]}}}}, "for reference, copper's vacancy, calculated alike": {"migration barrier, eV": {"r²SCAN": 0.81, "PBEsol": 0.82, "RPBE": 0.69}, "activation energy, with its formation, eV": {"r²SCAN": 1.96, "PBEsol": 2.07, "RPBE": 1.68}}, "doubts": ["Some of these results are doubtful; see the notes after them."], "notes_on_the_results": {"doubts": ["The potential's search left paths untried or unsettled that might be lower.", "The search found other magnetic states, lower by up to 0.07 eV in r²SCAN. Their energies are used, but their structures weren't relaxed again. r²SCAN tends to overstate metals' magnetism."]}, "run_times": ["r²SCAN relaxation of the crystal, and its stresses in each functional, in our DFT code (8 atoms): 118 s on 16 vCPUs (AMD EPYC).", "r²SCAN relaxation in our DFT code, 19 runs (95 to 96 atoms): 8 to 13 s each on one H200.", "r²SCAN single point, with a search for lower electronic states, in our DFT code, 35 runs (95 to 96 atoms): 19 to 31 s each on one H200.", "PBEsol single point, with a search for lower electronic states, in our DFT code, 35 runs (95 to 96 atoms): 12 to 23 s each on one H200.", "RPBE single point, with a search for lower electronic states, in our DFT code, 35 runs (95 to 96 atoms): 12 to 21 s each on one H200.", "r²SCAN vibrations in our DFT code, 8 runs (95 to 96 atoms): 21 to 787 s each on one H200.", "search for forms and paths on a learned potential (95 atoms): 7,556 s on 16 vCPUs (AMD EPYC).", "r²SCAN single points on proposed structures in our DFT code, 8 runs (95 atoms): 11 to 19 s each on one H200.", "r²SCAN climbing-image elastic band in our DFT code, 21 runs (95 atoms): 21 to 37 s each on one H200.", "r²SCAN climbing-image elastic band in our DFT code (95 atoms): 30 s on one H100."]}